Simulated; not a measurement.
{"material": "amorphous Al₆₈Si₃₂ oxide", "family": "silicate, aluminate and oxynitride glasses", "design": {"Al": 68, "Mg": 0, "Sr": 0, "La": 0, "Y": 0, "Sc": 0, "Ta": 0, "Ti": 0, "nitrogen": 0}, "nominal_atomic_percent": {"Al": 25.56, "Si": 12.03, "O": 62.41}, "method": "One small cell of this glass, which a learned potential quenched from the melt. r²SCAN in the DFT code relaxed the atoms without spin, in a cell whose volume the potential had set, and HSE06 was run on the result. A gap lies between a cell's highest filled and lowest empty levels at Γ, so tail and defect states count. The formation energy is from the elements' crystals and O₂ and N₂ molecules, with no correction. The quench is many orders of magnitude faster than any real melt's, and the glass has no hydrogen or pores, so a deposited film may be denser or lighter. This composition may crystallise or unmix when it is really melted.", "check_against_measurements": "None of these values has been checked against measurements.", "atoms_in_the_cell": {"Al": 20, "O": 48, "Si": 9}, "shows_crystalline_order": false, "formation_energy_ev_per_atom": -3.039, "r2scan_gap_ev": 4.046, "hse06_gap_ev": 5.15, "relaxation": {"converged": true, "steps": 5, "energy_change_ev": -0.071, "largest_force_left_ev_per_angstrom": 0.027}, "structure_from_the_learned_potential": {"cubic_cell_side_angstrom": 9.884, "positions_angstrom": {"Al": [[6.222, 0.296, 6.128], [4.998, 5.418, 1.338], [6.123, 0.309, 0.152], [1.399, 9.375, 4.06], [9.115, 0.715, 8.976], [0.294, 4.661, 3.214], [6.669, 8.218, 3.964], [4.676, 3.954, 3.579], [9.706, 0.674, 2.246], [4.144, 2.264, 1.5], [1.234, 1.039, 6.637], [2.364, 4.006, 5.931], [5.097, 5.728, 5.773], [1.262, 4.798, 8.294], [7.07, 5.416, 8.543], [2.641, 7.08, 9.598], [6.519, 1.298, 3.088], [1.944, 2.57, 3.785], [4.344, 4.697, 8.469], [9.089, 3.232, 6.928]], "O": [[8.339, 2.949, 5.428], [4.081, 4.28, 5.296], [0.158, 1.335, 0.578], [7.382, 1.391, 9.19], [9.712, 7.589, 6.644], [0.707, 3.803, 9.563], [3.54, 6.728, 6.233], [2.055, 2.198, 5.626], [6.526, 7.651, 2.367], [8.075, 0.966, 2.489], [1.215, 1.063, 3.292], [2.942, 8.804, 4.54], [3.592, 2.528, 3.191], [6.175, 1.854, 6.836], [4.597, 5.633, 2.999], [0.544, 4.315, 6.808], [2.394, 0.359, 7.681], [6.17, 0.077, 4.351], [0.932, 3.301, 2.195], [6.909, 8.672, 0.052], [8.87, 7.229, 1.113], [1.169, 6.548, 8.621], [8.304, 8.138, 4.499], [8.483, 4.418, 3.32], [2.855, 4.353, 7.669], [1.724, 7.653, 1.016], [1.518, 4.211, 4.373], [3.771, 5.691, 9.876], [6.265, 2.925, 3.801], [0.65, 6.284, 2.924], [2.693, 2.167, 0.552], [6.65, 5.084, 5.154], [0.312, 8.868, 2.705], [8.426, 6.436, 8.503], [5.594, 5.604, 7.574], [4.832, 0.589, 8.927], [4.612, 9.311, 6.58], [9.597, 8.926, 8.872], [7.755, 9.488, 6.65], [9.736, 1.674, 7.595], [5.39, 3.363, 8.902], [6.529, 5.98, 0.381], [7.749, 3.741, 8.073], [5.438, 7.496, 4.989], [3.606, 8.201, 8.793], [5.449, 1.015, 1.651], [0.377, 9.737, 5.509], [5.084, 3.701, 1.525]], "Si": [[3.978, 8.085, 5.531], [9.641, 7.438, 8.252], [1.192, 2.687, 0.7], [7.48, 3.909, 4.455], [7.256, 7.41, 0.97], [3.792, 9.606, 8.089], [6.564, 2.528, 8.217], [0.409, 7.437, 1.882], [8.927, 8.73, 5.833]]}}, "structure_relaxed_by_dft": {"cubic_cell_side_angstrom": 9.884, "positions_angstrom": {"Al": [[6.234, 0.293, 6.124], [5.011, 5.417, 1.376], [6.115, 0.308, 0.158], [1.413, 9.372, 4.061], [9.103, 0.712, 8.962], [0.281, 4.666, 3.219], [6.68, 8.223, 3.952], [4.668, 3.942, 3.579], [9.709, 0.668, 2.243], [4.131, 2.269, 1.493], [1.241, 1.029, 6.641], [2.37, 4.013, 5.931], [5.104, 5.718, 5.763], [1.239, 4.802, 8.293], [7.062, 5.429, 8.539], [2.651, 7.086, 9.617], [6.524, 1.309, 3.081], [1.927, 2.575, 3.785], [4.33, 4.707, 8.484], [9.078, 3.233, 6.907]], "O": [[8.376, 2.933, 5.388], [4.084, 4.267, 5.3], [0.15, 1.326, 0.568], [7.366, 1.39, 9.186], [9.724, 7.572, 6.628], [0.691, 3.812, 9.567], [3.543, 6.72, 6.205], [2.04, 2.2, 5.635], [6.516, 7.678, 2.352], [8.07, 0.931, 2.473], [1.209, 1.059, 3.298], [2.954, 8.816, 4.557], [3.574, 2.537, 3.186], [6.179, 1.857, 6.822], [4.647, 5.626, 3.044], [0.519, 4.336, 6.809], [2.382, 0.315, 7.687], [6.193, 0.086, 4.349], [0.908, 3.278, 2.206], [6.911, 8.68, 0.035], [8.875, 7.249, 1.121], [1.176, 6.556, 8.632], [8.313, 8.119, 4.49], [8.461, 4.457, 3.306], [2.837, 4.365, 7.678], [1.727, 7.697, 1.015], [1.515, 4.213, 4.374], [3.766, 5.683, 0.025], [6.274, 2.939, 3.788], [0.686, 6.274, 2.899], [2.679, 2.181, 0.55], [6.672, 5.069, 5.205], [0.314, 8.858, 2.725], [8.443, 6.419, 8.482], [5.576, 5.613, 7.591], [4.82, 0.602, 8.931], [4.622, 9.302, 6.598], [9.599, 8.928, 8.852], [7.762, 9.479, 6.651], [9.733, 1.677, 7.59], [5.36, 3.351, 8.898], [6.535, 5.99, 0.386], [7.722, 3.739, 8.044], [5.462, 7.507, 4.999], [3.648, 8.187, 8.814], [5.441, 1.017, 1.651], [0.38, 9.732, 5.507], [5.073, 3.7, 1.546]], "Si": [[4.001, 8.076, 5.528], [9.655, 7.434, 8.234], [1.172, 2.693, 0.705], [7.484, 3.913, 4.454], [7.263, 7.42, 0.97], [3.795, 9.589, 8.095], [6.544, 2.53, 8.211], [0.416, 7.439, 1.888], [8.926, 8.719, 5.821]]}}, "run_times": ["a learned potential's quench at 7 K/ps in LAMMPS, 4 melts to a run, 4 runs (399 atoms): 4,864 to 4,922 s each on 4 vCPUs (Intel Xeon).", "a learned potential's quench of 6 small cells in LAMMPS (80 atoms): 203 s on 4 vCPUs (Intel Xeon).", "r²SCAN relaxation, 6 runs (77 to 80 atoms): 11 to 31 s each on 16 vCPUs (AMD EPYC, Intel Xeon).", "r²SCAN single point, 6 runs (77 to 80 atoms): 5 to 6 s each on 16 vCPUs (AMD EPYC, Intel Xeon).", "HSE06 single point, 6 runs (77 to 80 atoms): 12 to 19 s each on 16 vCPUs (AMD EPYC)."]}